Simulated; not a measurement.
{"formula": "Sr7Ru6O21", "space_group": "R3", "property": "Bader charges", "method": {"name": "r²SCAN, with Bader's analysis of the density", "program": "our DFT code", "known_error": "In our tests on over 100 crystals, our DFT code's and VASP's mean charges of an element differed by 0.01 e in the median, and by about 0.3 e at most, in perchlorates, where our DFT code's match a calculation with all the electrons."}, "notes": ["Sites are numbered by element in the order of the structure's list, and are given only where an element's atoms differ by 0.05 e or more.", "A Bader charge is not an oxidation state: in a salt it's usually smaller, and in an alloy it also counts how the atoms share the space.", "Our own script averages the atoms' charges, and gives any maximum of the density on a bond between two like atoms of a non-metal or metalloid to those atoms.", "Electrons between the atoms, as in an electride, count as an atom's unless the density has a maximum there.", "The remaining notes are on the crystal's structure and ground state.", "Without a U, r²SCAN can turn an insulating oxide or halide with moments into a metal.", "r²SCAN can give a metal moments that are too large, or that the real one lacks, and can choose the wrong order."], "caution": "The crystal's structure or ground state is in some doubt; see the notes after the results.", "structure": {"cell": {"a": 5.566, "c": 47.293}, "sites": [["Sr", "3a", 0, 0, 0], ["Sr", "3a", 0, 0, 0.0852], ["Sr", "3a", 0, 0, 0.2323], ["Sr", "3a", 0, 0, 0.468], ["Sr", "3a", 0, 0, 0.6156], ["Sr", "3a", 0, 0, 0.7021], ["Sr", "3a", 0, 0, 0.8503], ["Ru", "3a", 0, 0, 0.1601], ["Ru", "3a", 0, 0, 0.3055], ["Ru", "3a", 0, 0, 0.3956], ["Ru", "3a", 0, 0, 0.5405], ["Ru", "3a", 0, 0, 0.7788], ["Ru", "3a", 0, 0, 0.9222], ["O", "9b", 0.0034, 0.5333, 0.991], ["O", "9b", 0.004, 0.4616, 0.6107], ["O", "9b", 0.0035, 0.5483, 0.4705], ["O", "9b", 0.1215, 0.3348, 0.1841], ["O", "9b", 0.1241, 0.7883, 0.5641], ["O", "9b", 0.128, 0.3361, 0.4234], ["O", "9b", 0.1371, 0.8003, 0.0431]], "relaxed_in": "r²SCAN", "starting_structure": "a guess, made by putting other elements into another crystal's structure, and relaxing or resizing it with learned potentials"}, "values": {"mean_charges_e": {"Sr": 1.64, "Ru": 2.0, "O": -1.12}, "charges_of_unlike_sites_e": {"Ru1": 1.87, "Ru2": 2.04, "Ru3": 2.06, "Ru4": 1.93, "Ru5": 2.02, "Ru6": 2.08, "O1": -1.04, "O2": -1.14, "O3": -1.15, "O4": -1.14, "O5": -1.16, "O6": -1.15, "O7": -1.05}, "mean_basin_volumes_Å3": {"Sr": 15.6, "Ru": 10.0, "O": 12.1}}, "ground_state": {"method": "r²SCAN", "program": "our DFT code", "energy_above_hull_meV_per_atom": 4, "magnetic_order": "ferrimagnetic"}, "notes_on_the_results": {"notes": ["The remaining notes are on the crystal's structure and ground state.", "The crystal's structure is within 0.1 Å of space group R32.", "The crystal's relaxation began in space group R-3 with 34 atoms in the primitive cell, and didn't keep that symmetry.", "The ground state leaves out spin–orbit coupling, which is strong on Ru, and can change or remove the moments, and with them the order and any gap."]}, "run_times": {"this_property": ["Our DFT code, r²SCAN single point with Bader charges (34 atoms, 324 k-points, spin-polarised): 2.4 min on 16 vCPUs (AMD EPYC)."]}}